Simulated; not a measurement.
{"formula": "Ti4Mn3Ru", "space_group": "P4/mmm", "property": "magnetic ground state among collinear orders", "method": {"name": "r²SCAN", "program": "dft", "known_error": "On metals of V to Ni other than oxides and halides in our tests, it told rightly whether a magnet has a net moment or is an antiferromagnet in 82 of 96, made strong magnets' net moments 14% too large on average, and gave moments to 13 of 22 that have no magnetic order. Its competing phases and elements may have used any of our builds. Put on one zero, their energies agreed within 0.13 meV per atom in nine of ten, but about one magnetic run in fifty ended in another state."}, "notes": ["The moments are spins alone, and a site's is that within a sphere whose radius is about 0.4 of its atom's shortest bond.", "A label such as Ti1 counts that element's sites, in the structure's order.", "Moments that are too large can reverse the polarisation's sign, as they do in iron.", "In our tests r²SCAN made most magnetic metals' net moments too large, a few by over half. A weak moment can be several times too large, and even a large one may not be real."], "caution": "Some of these results are doubtful; see the notes after them.", "values": {"magnetic_order": "ferrimagnetic", "kind_of_order_is_decided_in_this_method": true, "net_moment_μB_per_formula_unit": 2.58, "magnetisation_T": 0.27, "site_moments_μB": {"Ti1": -0.8, "Ti2": -0.42, "Mn1": 2.72, "Mn2": 1.57, "Ru": 0.14}, "spin_polarisation_at_fermi_level_percent": -68, "list_of_orders": [{"order": "parallel spins on Mn1 and Mn2 with Ti1 opposed", "energy_meV_per_magnetic_atom": 0}, {"order": "spins opposed in none of the Mn1–Mn2 pairs at 3.01 Å, none of the Mn1–Mn1 pairs at 3.03 Å and all of the Mn2–Mn2 pairs at 6.10 Å", "energy_meV_per_magnetic_atom": 5.9}, {"order": "spins opposed in none of the Mn1–Mn2 pairs at 3.01 Å, half of the Mn1–Mn1 pairs at 3.03 Å and all of the Mn2–Mn2 pairs at 6.10 Å (0.4 to 2.9 μB on Mn)", "energy_meV_per_magnetic_atom": 100}]}, "structure": {"cell": {"a": 3.038, "c": 12.112}, "sites": [["Ti", "2g", 0, 0, 0.1303], ["Ti", "2g", 0, 0, 0.3731], ["Mn", "1c", 0.5, 0.5, 0], ["Mn", "2h", 0.5, 0.5, 0.248], ["Ru", "1d", 0.5, 0.5, 0.5]], "relaxed_in": "r²SCAN", "starting_structure": "a guess, made by putting other elements into another crystal's structure, and relaxing or resizing it with learned potentials"}, "ground_state": {"method": "r²SCAN", "program": "dft", "energy_above_hull_meV_per_atom": 0}, "notes_on_the_results": {"notes": ["By their coarse meshes of k-points, the list's energies can be several meV off.", "The polarisation is averaged over about 0.1 eV, and is negative since it favours the minority spin.", "This is the lowest state found from 19 collinear starts. The list's distances and energies, per Mn, are from rougher runs with fewer k-points, on the structure relaxed from parallel spins. With the two compared states relaxed and with the full k-points, the best other state whose large spins aren't parallel lies 6.8 meV per Mn higher. The list leaves out further states, from +102 up."]}}